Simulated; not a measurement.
{"reaction": "Ga(C2H5)2(CH3) + Zn(C2H5)2 → Ga(C2H5)3 + Zn(C2H5)(CH3)", "what": "Exchange of ligands in the gas: CH3 on Ga changes places with C2H5 on the Zn of Zn(C2H5)2.", "about": "One reaction of two uncharged molecules in the gas. The first is a precursor for atomic layer or chemical vapour deposition, a fragment of one or the product of its earlier exchanges, and the other a co-reactant, etchant, by-product or radical that it may meet. Such reactions run where doses overlap, and are only analogues of those on a surface. The reaction was listed by rule, so the same pair may react faster in another way, and its molecules may never have been made. Each is taken as a monomer, though some, such as BH3 and many of Al's, dimerise. Formulas show which atoms are joined, and no multiple bonds.", "method": {"program": "PySCF 2.15.1, in Gaussian basis sets with density fitting. Elements beyond Kr have scalar-relativistic core potentials, and lighter ones no relativity.", "search": "The learned potential OrbMol-v2 searched each molecule's shapes, conformers and spins. It sought the path from random guesses with the bonds half made, and by drawing the free molecules together, and followed each saddle down on both sides. Isomers of one complex are taken to interconvert freely.", "structures": "The lowest few forms of each molecule and the lowest path's saddles were relaxed in ωB97X-D3(BJ), in def2-TZVP with def2-SVP on C and H. So were that path's intermediates, and the reactants' complex and the deepest one where the potential binds them by over 34 kJ/mol, in one whole spin. That functional also gave the harmonic vibrations (by finite differences), the dipoles, the Mayer bond orders and the Hirshfeld charges, whose free atoms are spherical, spin-restricted Hartree–Fock ones.", "energies": "Single points on those structures in def2-TZVPD, with no counterpoise correction. ωB97M-V is the main method, and each molecule has the spin that is lowest in it. Open shells are unrestricted, and so is a singlet saddle, pair's complex or molecule with a partly filled d shell, where ωB97X-D3(BJ) finds that lower. Those states were tested for stability only in that functional, from which the others start. The d⁰ molecules of Cr, Ru and Os were tested too, unless a doubt says otherwise, but are taken as open shells only where all four functionals prefer that by 8 kJ/mol or more, since exact exchange favours it. Other singlet molecules are restricted and untested. r²SCAN has no exact exchange, and usually puts barriers too low. Spin–orbit coupling is left out, but for the levels of free O, OH and halogen atoms, which are from separate first-order PBE0 runs in our DFT code.", "CCSD(T)": "On restricted Hartree–Fock orbitals with a frozen core, in def2-TZVPP, plus MP2's change on going to def2-QZVPP. It isn't extrapolated to a complete basis. Transition metals' outer s and p shells, and the d shells of Ga to Br and In to I, are correlated in these valence bases with no counterpoise correction, which overbinds their saddles and complexes (by up to 26 kJ/mol, or 39%, in a few tests in MP2).", "thermal_terms": "Ideal gases at 1 bar, of rigid rotors with unscaled harmonic vibrations, each in one conformer. The entropy of modes under about 100 cm⁻¹ is damped by Grimme's formula. All the methods share these terms."}, "known_errors": ["Against measurements on small molecules, ωB97M-V missed three of our five marks. Its reaction enthalpies are off by 7 kJ/mol on average (8%) in 27 cases with no transition metal, which passed, and by 20 (24%) in 14 with one, which missed. Its 16 rates of abstraction are off threefold on average, which passed. Its 12 other rates are off twentyfold, and their changes between like cases by 106%, which missed. The worst are its only two of transition metals: Ti(NMe2)4 with NH3 is ten million times too slow, for no known reason, and Fe(CO)4 with H2, which changes spin, 20,000 times too fast. Its 20 activation energies are off by 7 kJ/mol (42%), which missed. In that order CCSD(T), which lacks that Ti case, is off by 6%, 16%, elevenfold, eightfold and 21%. Four more cases have no calculated rate. Nearly all the rates are of silanes and germanes, and none is of Mo, W, Ru, Rh or Ir, nor of an exchange between centres, a silylation, an addition to an oxo or a transfer of O.", "In 47 random cases with a rate, most of them small, a separate search from other random starts gave one over ten times higher in 1 (2%), by 300,000 times, and over ten times lower in 2.", "DFT refines only the potential's lowest saddle for a stage, unless that fails. "], "molecules": {"Ga(C2H5)2(CH3)": {"spin": "singlet", "reacting_bonds": ["Ga–C 1.97 Å, order 1.05"], "charges_e": ["Ga +0.51"], "dipole_D": 0.09, "symmetry_number": 1}, "Zn(C2H5)2": {"spin": "singlet", "reacting_bonds": ["Zn–C 1.96 Å, order 0.97"], "charges_e": ["Zn +0.48"], "dipole_D": 0.13, "symmetry_number": 2}, "Ga(C2H5)3": {"spin": "singlet", "reacting_bonds": ["Ga–C 1.98 Å, order 1.01"], "charges_e": ["Ga +0.50"], "dipole_D": 0.0, "symmetry_number": 3}, "Zn(C2H5)(CH3)": {"spin": "singlet", "reacting_bonds": ["Zn–C 1.94 Å, order 1.01"], "charges_e": ["Zn +0.48"], "dipole_D": 0.09, "symmetry_number": 1}}, "reaction_enthalpy_at_298_K_kJ_mol": {"ωB97M-V": -6.2, "PW6B95-D3(BJ)": -5.2, "PBE0-D3(BJ)": -5.4, "r²SCAN-D4": -5.3, "CCSD(T)": -5.3, "range": "1.0 kJ/mol, of values near zero", "signs": "agree"}, "of_which_zero_point_kJ_mol": -0.5, "reaction_entropy_at_298_K_J_mol_K": -9.0, "ωB97M-V_reaction_free_energy_at_1_bar_kJ_mol": {"100 °C": -2.8, "200 °C": -1.9, "300 °C": -0.9, "400 °C": 0.0}, "paths": [{"whole_spin": "singlet", "tries": 224, "path": "The lowest found, which DFT didn't confirm whole, so it has no rate. A lower one may exist.", "stages": [{"no_saddle_in_DFT": "The potential has one between the reactants' complex and the products' complex. DFT converged no saddle from it.", "electronic_energy_of_the_potentials_saddle_over_the_free_reactants_kJ_mol": {"ωB97M-V": -35.7, "PW6B95-D3(BJ)": -37.9, "PBE0-D3(BJ)": -36.2, "r²SCAN-D4": -41.8, "range": "6.1 kJ/mol, 16% of their mean size", "signs": "agree"}}], "lowest_complexes_found": [{"what": "the products' complex", "enthalpy_over_the_free_reactants_at_298_K_kJ_mol": {"ωB97M-V": -33.7, "PW6B95-D3(BJ)": -34.0, "PBE0-D3(BJ)": -32.3, "r²SCAN-D4": -37.7, "range": "5.4 kJ/mol, 16% of their mean size", "signs": "agree"}, "entropy_at_298_K_J_mol_K": -182.1, "parting": ["Ga–C 2.59 Å, order 0.15", "Zn–C 2.97 Å, order 0.06"], "forming": ["Ga–C 2.00 Å, order 0.96", "Zn–C 1.99 Å, order 0.95"], "charge_on_the_first_reactants_atoms_e": -0.08}, {"what": "the reactants' complex", "enthalpy_over_the_free_reactants_at_298_K_kJ_mol": {"ωB97M-V": -30.3, "PW6B95-D3(BJ)": -32.4, "PBE0-D3(BJ)": -28.9, "r²SCAN-D4": -35.0, "range": "6.1 kJ/mol, 19% of their mean size", "signs": "agree"}, "entropy_at_298_K_J_mol_K": -196.9, "parting": ["Ga–C 2.00 Å, order 1.03", "Zn–C 2.01 Å, order 0.87"], "forming": ["Ga–C 2.56 Å, order 0.14", "Zn–C 2.94 Å, order 0.06"], "charge_on_the_first_reactants_atoms_e": -0.1}]}], "run_times": ["search over shapes, conformers and spins, with the learned potential OrbMol-v2, 4 runs (12 to 22 atoms): 16 to 60 s each on 4 vCPUs (AMD EPYC, Intel Xeon).", "ωB97X-D3(BJ) relaxations and vibrations, and single points in four functionals, in PySCF, 3 runs (15 to 22 atoms): 303 to 920 s each on 8 vCPUs (AMD EPYC).", "ωB97X-D3(BJ) relaxations and vibrations, and single points in four functionals, in PySCF (12 atoms): 303 s on 4 vCPUs (Intel Xeon).", "search for a reaction's path, with the learned potential OrbMol-v2, 2 runs (34 atoms): 1,996 to 2,011 s each on 16 vCPUs (AMD EPYC).", "ωB97X-D3(BJ) saddle search and vibrations, and single points in four functionals, in PySCF (34 atoms): 58,704 s on 16 vCPUs (AMD EPYC).", "ωB97X-D3(BJ) relaxation of a complex, its vibrations, and single points in four functionals, in PySCF, 2 runs (34 atoms): 9,513 to 10,789 s each on 16 vCPUs (AMD EPYC, Intel Xeon).", "CCSD(T) in a triple-zeta basis, and MP2 in that and a quadruple-zeta one, in PySCF, 2 runs (15 to 19 atoms): 1,568 to 3,133 s each on 16 vCPUs (AMD EPYC).", "CCSD(T) in a triple-zeta basis, and MP2 in that and a quadruple-zeta one, in PySCF (22 atoms): 4,328 s on 32 vCPUs (AMD EPYC).", "CCSD(T) in a triple-zeta basis, and MP2 in that and a quadruple-zeta one, in PySCF (12 atoms): 575 s on 8 vCPUs (AMD EPYC)."]}